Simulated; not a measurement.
{"formula": "YTa6Cl18", "space_group": "R-3", "property": "band gap", "method": {"name": "HSE06, without phonons or spin–orbit coupling, but for the values that name the coupling", "program": "dft", "known_error": "We have no test on such magnets, and in our tests on 44 magnetic insulators of 3d metals HSE06 missed the measured gap by 0.7 eV on average."}, "notes": ["Whether the gap is direct is judged in the zone of the magnetic cell, which is twice as large as the crystal's primitive cell and folds its bands.", "That is with the moments along c, and is only an estimate, since a magnet's band edges may be other states in the two methods.", "The remaining notes are on the crystal's structure and ground state.", "r²SCAN+rVV10 can choose the wrong magnetic order, or give one to a crystal that really has none."], "caution": "The crystal's structure or ground state is in some doubt; see the notes after the results.", "structure": {"cell": {"a": 9.226, "c": 25.247}, "sites": [["Y", "3a", 0, 0, 0], ["Ta", "18f", 0.0402, 0.1984, 0.547], ["Cl", "18f", 0.032, 0.2488, 0.9398], ["Cl", "18f", 0.047, 0.233, 0.3896], ["Cl", "18f", 0.0552, 0.247, 0.1673]], "relaxed_in": "r²SCAN+rVV10", "starting_structure": "a guess, made by putting other elements into another crystal's structure, and relaxing or resizing it with learned potentials"}, "values": {"band_gap_eV": 0.68, "gap_type": "indirect", "least_direct_gap_eV": 0.71, "band_gap_with_spin_orbit_eV": 0.68}, "ground_state": {"method": "r²SCAN+rVV10", "program": "dft", "energy_above_hull_meV_per_atom": 0, "band_gap_eV": 0.28, "band_gap_with_spin_orbit_eV": 0.27, "magnetic_order": "antiferromagnetic", "kind_of_order_is_decided_in_this_method": false}, "notes_on_the_results": {"notes": ["Spin–orbit coupling doesn't change the gap in r²SCAN+rVV10 on this structure, and so is taken not to change HSE06's.", "The coupling changes the ground state's gap by at most a third, and on average narrows its direct gaps by under a third of the least one, so the bands are taken not to be inverted by it.", "The remaining notes are on the crystal's structure and ground state.", "The magnetic order is undecided, since the lowest states are too close to rank with confidence. Each spin is spread over several atoms or lies between them. The spin density's absolute value adds up to 1.15 μB per formula unit, and the moments within atomic spheres, without their signs, to 0.57. The state that counts as parallel spins has a net moment of 1.00 μB per formula unit.", "The gap depends on the order: in r²SCAN+rVV10 and on the same k-points, another state, with a net moment of 1.0 μB per formula unit, has a gap that is 0.06 eV narrower.", "The ground state's band edges weren't searched for again with spin–orbit coupling, so its gap with that may be too wide."]}, "run_times": {"this_property": ["HSE06 single point with band energies, 2 runs (50 atoms, 4 k-points, bands at 3 k-points, spin-polarised): 1.7 to 2.1 min each on 32 vCPUs (Intel Xeon).", "PBEsol+U single point (50 atoms, 4 k-points, spin-polarised): 62 s on 4 vCPUs (Intel Xeon).", "HSE06 single point (50 atoms, 4 k-points, spin-polarised): 4.8 min on 32 vCPUs (Intel Xeon).", "Together these used 4.7 vCPU-hours."]}}